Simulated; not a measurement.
{"series": "Adsorption of AlCl3 on β-Ga₂O₃(010), beyond DFT", "what_changes": "how the surface is ended", "about": "These values are gathered from the members' own records, and the series may have further members that aren't given here. A pair of members is compared in the methods that have both. The methods disagree on it if two put it in opposite orders, each by more than any stated margin, and it's otherwise too close to tell if one is within that margin. Signs are counted likewise. A percentage is null where the mean size is within the margin. Agreement between methods doesn't show that they're right.", "quantities": [{"quantity": "adsorption energy, in eV", "methods_and_checks": ["Plane-wave PAW DFT, with one adsorbate in a periodic slab's cell. A learned potential proposed the poses, r²SCAN+rVV10 relaxed the best, and the other functionals took its lowest structure, which they relaxed again on metals and left as it was elsewhere, so another form may be lower in them. Each value is for the lowest structure found in which the adsorbate stays whole, counted from the clean slab and the free adsorbate, and is negative for binding. A member that reacted in every start, or in effect in its lowest structure, is missing. Reactions weren't searched for and no barrier was calculated, so a member with no remark on a lower product may be only metastable too. Members can also differ in their cell, as each one's coverage shows, and unlike surfaces in their slab's thickness and in how fully they're ended. The methods beyond DFT are single points on r²SCAN+rVV10's structures. The RPA takes the whole slab and PBEsol's orbitals, and rSE adds renormalised single excitations. A CCSD(T)-corrected value is RPA+rSE's on the slab, or failing that r²SCAN+rVV10's, plus CCSD(T)'s difference from it on a capped cluster."], "members": [{"member": "bare β-Ga₂O₃(010)", "note": "0.7 per nm²; Al bonded to the surface's O at 1.82 Å; counted from a metastable form of the clean slab; counted from the monomer, though its vapour can be largely dimers; the search also met a lower product of a reaction, at -4.70 eV in r²SCAN+rVV10; in r²SCAN+rVV10 its class is unchecked against measurements; in RPA+rSE its class is unchecked against measurements", "RPA+rSE": -3.52, "RPA": -3.27, "r²SCAN+rVV10": -3.64, "rev-vdW-DF2": -3.2, "RPBE-D3": -2.76, "HSE06-D3": -3.73, "ωB97M-V": -3.7}, {"member": "fluorinated β-Ga₂O₃(010), with 2.9 terminal F and 8.7 bridging F per nm²", "note": "0.7 per nm²; Al bonded to the surface's F at 1.74 Å; counted from a metastable form of the clean slab; counted from the monomer, though its vapour can be largely dimers; in r²SCAN+rVV10 its class is unchecked against measurements; in RPA+rSE its class is unchecked against measurements", "RPA+rSE": -2.36, "RPA": -2.21, "r²SCAN+rVV10": -2.55, "rev-vdW-DF2": -2.16, "RPBE-D3": -1.82, "HSE06-D3": -2.47, "ωB97M-V": -2.47}, {"member": "hydroxylated β-Ga₂O₃(010), with 5.8 terminal OH and 5.8 bridging OH per nm²", "note": "0.7 per nm²; Al bonded to the surface's O at 1.88 Å, hydrogen-bonded; counted from a metastable form of the clean slab; counted from the monomer, though its vapour can be largely dimers; the search also met a lower product of a reaction, at -3.16 eV in r²SCAN+rVV10; in r²SCAN+rVV10 its class is unchecked against measurements; in RPA+rSE its class is unchecked against measurements", "RPA+rSE": -2.57, "RPA": -2.14, "r²SCAN+rVV10": -2.66, "rev-vdW-DF2": -2.28, "RPBE-D3": -1.93, "HSE06-D3": -2.63, "ωB97M-V": -2.6}], "agreement": {"margin": 0.05, "all methods": {"on_each_member's_sign": {"agree": 3, "disagree": 0}, "on_each_pair's_order": {"agree": 2, "disagree": 1}}, "RPA against RPA+rSE": {"on_each_member's_sign": {"agree": 3, "disagree": 0}, "on_each_pair's_order": {"agree": 2, "disagree": 1}, "mean_difference": 0.277, "mean_absolute_difference_as_percent_of_the_mean_size": 9.8, "mean_absolute_difference_in_changes_between_members_as_percent_of_their_mean_size": 24.1}, "r²SCAN+rVV10 against RPA+rSE": {"on_each_member's_sign": {"agree": 3, "disagree": 0}, "on_each_pair's_order": {"agree": 3, "disagree": 0}, "mean_difference": -0.133, "mean_absolute_difference_as_percent_of_the_mean_size": 4.7, "mean_absolute_difference_in_changes_between_members_as_percent_of_their_mean_size": 8.6}, "rev-vdW-DF2 against RPA+rSE": {"on_each_member's_sign": {"agree": 3, "disagree": 0}, "on_each_pair's_order": {"agree": 3, "disagree": 0}, "mean_difference": 0.27, "mean_absolute_difference_as_percent_of_the_mean_size": 9.6, "mean_absolute_difference_in_changes_between_members_as_percent_of_their_mean_size": 10.3}, "RPBE-D3 against RPA+rSE": {"on_each_member's_sign": {"agree": 3, "disagree": 0}, "on_each_pair's_order": {"agree": 3, "disagree": 0}, "mean_difference": 0.647, "mean_absolute_difference_as_percent_of_the_mean_size": 23.0, "mean_absolute_difference_in_changes_between_members_as_percent_of_their_mean_size": 19.0}, "HSE06-D3 against RPA+rSE": {"on_each_member's_sign": {"agree": 3, "disagree": 0}, "on_each_pair's_order": {"agree": 3, "disagree": 0}, "mean_difference": -0.127, "mean_absolute_difference_as_percent_of_the_mean_size": 4.5, "mean_absolute_difference_in_changes_between_members_as_percent_of_their_mean_size": 12.9}, "ωB97M-V against RPA+rSE": {"on_each_member's_sign": {"agree": 3, "disagree": 0}, "on_each_pair's_order": {"agree": 3, "disagree": 0}, "mean_difference": -0.107, "mean_absolute_difference_as_percent_of_the_mean_size": 3.8, "mean_absolute_difference_in_changes_between_members_as_percent_of_their_mean_size": 12.9}}}]}